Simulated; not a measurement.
{"formula": "Ra2LaPtO6", "space_group": "Fm-3m", "property": "magnetocrystalline anisotropy and orbital moments", "method": {"name": "r²SCAN with spin–orbit coupling, by second variation with a local stand-in for r²SCAN's exchange–correlation kernel in the spins' response", "program": "dft", "known_error": "On 20 ferromagnetic metals in our tests, given their measured structures and orders, it had the measured easy direction for 15 and the anisotropy constant within a factor of two for 10, but another order can reverse its sign."}, "notes": ["These values belong to the calculated collinear order, which may well not be the real one, and another order would have others.", "The finest k-mesh has 216 points, with 97 empty bands and a smearing of 0.1 eV.", "By its cubic symmetry the crystal has no anisotropy of second order.", "The remaining notes are on the crystal's structure and ground state.", "Nearly all the compounds of Ra from which the hull is built are copies of like elements' compounds, so a missing competing phase is likelier than usual.", "Without a U, r²SCAN can turn an insulating oxide or halide with moments into a metal.", "The magnetic orders were compared without spin–orbit coupling, which is strong on Pt, and can change which is lowest.", "r²SCAN can give a metal moments that are too large, or that the real one lacks, and can choose the wrong order."], "caution": "The crystal's structure or ground state is in some doubt; see the notes after the results.", "structure": {"cell": {"a": 8.66}, "sites": [["Ra", "8c", 0.25, 0.25, 0.25], ["La", "4a", 0, 0, 0], ["Pt", "4b", 0.5, 0.5, 0.5], ["O", "24e", 0.2707, 0, 0]], "relaxed_in": "r²SCAN", "starting_structure": "a guess, made by putting other elements into another crystal's structure, with its cell estimated from like compounds, by learned potentials and a fit to DFT's volumes"}, "values": {"anisotropy_constant_MJ_per_m3": null}, "ground_state": {"method": "r²SCAN", "program": "dft", "energy_above_hull_meV_per_atom": 0, "magnetic_order": "ferromagnetic"}, "notes_on_the_results": {"notes": ["None of the figures below is given as a value, since it is an oxide or a halide that comes out as a metal, which is often false and then spoils the anisotropy.", "Spin–orbit coupling is added to the collinear state by second variation. In r²SCAN the spin moments within atomic spheres are Pt 0.35, O 0.08 μB. The net spin moment gives μ₀M = 0.07 T.", "Orbital moments within atomic spheres, in second variation, with the spins along a, and positive where parallel to the atom's spin: Pt 0.186; O 0.017 μB.", "The remaining notes are on the crystal's structure and ground state.", "The Pt ions lie on a symmetry axis and, by a rough count from the net moment, may have their d level partly filled. Uniform strains that split it led to no clearly lower state, but no run started from a Jahn–Teller distortion that alternates from ion to ion. So r²SCAN could have missed a gap that needs such a distortion, or an order of the orbitals or charges.", "Spin–orbit coupling takes the ground state's largest spin moment from 0.35 to 0.20 μB."]}, "run_times": {"this_property": ["r²SCAN single point with force-theorem magnetic anisotropy (10 atoms, 6×6×6 k-mesh, spin-polarised): 64 s on 4 vCPUs (Intel Xeon)."]}}